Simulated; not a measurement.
{"series": "Pairs of vanadium on a site of Si with a defect between the sites in 4H-SiC, at the charge -1", "what_changes": "the partner", "about": "These values are gathered from the members' own records, and the series may have further members that aren't given here. A pair of members is compared in the methods that have both. The methods disagree on it if two put it in opposite orders, each by more than any stated margin, and it's otherwise too close to tell if one is within that margin. Signs are counted likewise. A percentage is null where the mean size is within the margin. Agreement between methods doesn't show that they're right.", "quantities": [{"quantity": "the relaxation volume with the Fermi level tied to the valence band's edge, in Å³", "methods_and_checks": ["Plane-wave PAW DFT, from supercells' stresses, with each method on its own lattice. Against measurements, and as a share of their mean size, HSE06 missed the volumes of 12 dopants in Si, Ge, GaAs and diamond by 20% on average, the pressure shifts of 16 levels in Si, Ge, GaAs and InP by 19%, and the traceless dipoles of 6 defects in Si and diamond by 26%, with every clear sign right. Most of those levels' shifts are largely the band's own. No other host was checked, and so no oxide or nitride."], "members": [{"member": "an interstitial C", "HSE06": 13.7, "DD-r²SCAN": 13.9, "r²SCAN": 14.0}, {"member": "an interstitial F", "HSE06": 12.2, "DD-r²SCAN": 12.4, "r²SCAN": 12.5}], "agreement": {"margin": 0.7, "all methods": {"on_each_member's_sign": {"agree": 2, "disagree": 0}, "on_each_pair's_order": {"agree": 1, "disagree": 0}}, "DD-r²SCAN against HSE06": {"on_each_member's_sign": {"agree": 2, "disagree": 0}, "on_each_pair's_order": {"agree": 1, "disagree": 0}, "mean_difference": 0.2, "mean_absolute_difference_as_percent_of_the_mean_size": 1.5, "mean_absolute_difference_in_changes_between_members_as_percent_of_their_mean_size": 0.0}, "r²SCAN against HSE06": {"on_each_member's_sign": {"agree": 2, "disagree": 0}, "on_each_pair's_order": {"agree": 1, "disagree": 0}, "mean_difference": 0.3, "mean_absolute_difference_as_percent_of_the_mean_size": 2.3, "mean_absolute_difference_in_changes_between_members_as_percent_of_their_mean_size": 0.0}}}]}